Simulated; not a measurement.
{"formula": "RbNb3O8", "space_group": "Pmmn", "property": "band gap", "method": {"name": "HSE06, without phonons or spin–orbit coupling, but for the values that name the coupling", "program": "dft"}, "notes": ["Coordinates of k are in the reciprocal axes of the conventional cell."], "structure": {"origin_choice": 2, "cell": {"a": 3.804, "b": 9.122, "c": 11.204}, "sites": [["Rb", "2a", 0.25, 0.25, 0.0524], ["Nb", "2b", 0.25, 0.75, 0.4882], ["Nb", "4e", 0.25, 0.0617, 0.7222], ["O", "2a", 0.25, 0.25, 0.5622], ["O", "2a", 0.25, 0.25, 0.8036], ["O", "4e", 0.25, 0.5524, 0.8476], ["O", "4e", 0.25, 0.5939, 0.3279], ["O", "4e", 0.25, 0.5961, 0.5907]], "relaxed_in": "r²SCAN", "starting_structure": "a guess, made by putting other elements into another crystal's structure, and relaxing or resizing it with learned potentials"}, "values": {"band_gap_eV": 4.09, "gap_type": "indirect", "valence_top_at": "zone-boundary point k = (0.5, 0.5, 0.5)", "conduction_bottom_at": "zone-boundary point k = (0, 0, 0.5)", "least_direct_gap_eV": 4.36, "least_direct_gap_at": "Γ", "band_gap_with_spin_orbit_eV": 4.09}, "ground_state": {"method": "r²SCAN", "program": "dft", "energy_above_hull_meV_per_atom": 0, "band_gap_eV": 3.09, "magnetic_order": "none"}, "notes_on_the_results": {"notes": ["Spin–orbit coupling doesn't change the gap in r²SCAN on this structure, and so is taken not to change HSE06's."], "on_the_method": {"known_error": "In our tests on 35 oxides of early transition metals to which it gave over 4 eV, HSE06's gap was always wider than the measured one, mostly an edge of absorption, by 1.0 eV on average."}}, "run_times": {"this_property": ["HSE06 single point with band energies (24 atoms, 12 k-points, bands at 4 k-points): 10 s on 16 vCPUs (AMD EPYC).", "r²SCAN+SOC single point with band energies (24 atoms, 24 k-points, with a search for the band edges over many further k-points): 14 s on 16 vCPUs (AMD EPYC).", "Together these used 6.4 vCPU-minutes.", "Of these, the runs added for a study of the band edges with spin–orbit coupling (methods run: r²SCAN+SOC) used 3.7 vCPU-minutes.", "A calculation may also rest on runs that weren't added for it."]}}